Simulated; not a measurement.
{"formula": "Cs2LiLuAs2", "space_group": "Ibam", "property": "orbital make-up of the electronic states", "method": {"name": "r²SCAN+rVV10, with Löwdin's projections of the states", "program": "our DFT code", "known_error": "In our tests on 61 crystals, our DFT code and VASP agreed within 0.05 eV on a centre and 1 point on a share nine times in ten, but another choice of orbitals often changes a share by 10 to 60% of itself, and typically moves a centre by 0.1 eV, or by 0.3 for an early metal's d and 0.7 for a metal's p."}, "notes": ["Our DFT code projects the states on free atoms' orbitals, made orthogonal by Löwdin's method, and our own script averages over energy, so counts and shares are approximate.", "A shell's centre is the mean energy of the middle 80% of its filled states, over all its element's atoms, and its marks are the means around their 10% and 90% points. Its count includes its share of the bonds, so a formally empty shell has one too.", "Energies are from the valence-band top, and states are counted down to −12 eV, or −17 for Cs 5p, Lu 5d, As 4s and As 4p. A shell may have gaps between its marks, so its centre is a mean and needn't be a level. Weight in a distant band can pull a mark far out, and the centre too.", "The shares of the highest filled and the lowest empty state are means over any states that are degenerate with them. Those within 0.3 eV can differ, since a flatter band nearby can outweigh that state.", "The empty d shell of Cs isn't projected on, so the other atoms' shares take in part of that weight.", "The d shell of Lu is wide enough to take in part of the neighbours' states, so its weight in the filled states can be too high.", "r²SCAN puts Lu's filled 4f levels too high, so their centre is too shallow.", "These states are calculated without spin–orbit coupling, which would split Cs 5p and Lu 4f.", "The remaining notes are on the crystal's structure and ground state.", "The gap in r²SCAN+rVV10 is typically 20 to 30% too narrow, by our tests."], "caution": "Some of these results are doubtful; see the notes after them.", "values": {"filled_shells": {"Cs 5p": {"electrons_per_atom": 5.9, "centre_eV": -9.51, "lower_mark_eV": -10.1, "upper_mark_eV": -9.0}, "Lu 5d": {"electrons_per_atom": 2.0, "centre_eV": null, "lower_mark_eV": null, "upper_mark_eV": -0.7}, "Lu 4f": {"electrons_per_atom": 14.0, "centre_eV": -4.32, "lower_mark_eV": -4.3, "upper_mark_eV": -4.3}, "As 4s": {"electrons_per_atom": 1.6, "centre_eV": -9.3, "lower_mark_eV": -10.2, "upper_mark_eV": -8.3}, "As 4p": {"electrons_per_atom": 4.4, "centre_eV": -1.18, "lower_mark_eV": -2.3, "upper_mark_eV": -0.6}}, "shares_within_0.3_eV_of_the_valence_band_top_percent": {"As 4p": 88, "Lu 5d": 5, "the rest": 6}, "shares_within_0.3_eV_of_the_conduction_band_bottom_percent": {"Lu 5d": 33, "As 4p": 2, "the rest": 65}, "shares_of_the_highest_filled_state_percent": {"As 4p": 93, "Lu 5d": 1, "the rest": 5}, "shares_of_the_lowest_empty_state_percent": {"Lu 5d": 35, "As 4p": 1, "the rest": 64}}, "structure": {"cell": {"a": 6.831, "b": 16.35, "c": 6.894}, "sites": [["Cs", "8j", 0.212, 0.182, 0], ["Li", "4a", 0, 0, 0.25], ["Lu", "4b", 0.5, 0, 0.25], ["As", "8j", 0.2388, 0.4149, 0]], "relaxed_in": "r²SCAN+rVV10", "starting_structure": "a guess, made by putting other elements into another crystal's structure, and relaxing or resizing it with learned potentials"}, "ground_state": {"method": "r²SCAN+rVV10", "program": "our DFT code", "energy_above_hull_meV_per_atom": 0, "magnetic_order": "none"}, "notes_on_the_results": {"notes": ["Part of Lu 5d lies far down, among the s bands, which pull its lower mark down to −9.2 eV, and can pull its centre too, which comes out at −2.19 eV, so neither is given as a value.", "The highest energy at which Cs 5p holds most of the states is −9.05 eV, with no empty range between that and the next filled states.", "The rest of the states lies in shells that aren't named, such as most elements' outer s, or in no orbital, as between the atoms. At the conduction-band bottom it is so large that the named shells are a poor description. Most metals' empty p shells aren't projected on, so their neighbours' counts and shares take in part of that weight."]}, "run_times": {"this_property": ["Our DFT code, r²SCAN+rVV10 single point with density of states (12 atoms, 4×4×4 k-mesh, 9×9×9 k-mesh for the density of states): 68 s on 16 vCPUs (Intel Xeon)."]}}